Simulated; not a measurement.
{"material": "Pnma LaGaO₃(001) on F-43m SiC(110)", "family": "junctions of semiconductors and insulators", "design": {"substrate": "SiC", "film": "LaGaO3", "fit": 1}, "method": "One abrupt interface between two stoichiometric slabs in vacuum, at 0 K, with the film strained to the substrate. Indices are on the axes of each space group's standard setting. Each crystal was relaxed beforehand in r²SCAN+rVV10 in VASP. The learned potential PET-MAD ranked its faces and endings, and with D3 chose the arrangement, and but for magnetic metals and some other magnets set the film's thinning and inner displacements and each slab's far face, which DFT holds as they are. r²SCAN+rVV10 in our DFT code (PAW, 480 eV, dipole correction) relaxed up to 6 Å on each side of the interface, and the same atoms of each slab alone, for up to three pairs of endings. The values are those of the pair with the highest work of separation less the cost of its two cuts, which is the potential's less what the bare slabs gain in DFT. Band edges are those of the unstrained bulk crystals in HSE06, plus any spin–orbit shift from r²SCAN in VASP, lined up by the atoms' potentials in each slab's middle, and followed to the interface along any field there.", "check_against_measurements": {"summary": "The valence offsets were compared with published measurements on 103 pairs, whatever face was measured, and the conduction offsets on 40, many of them derived from measured gaps. They were 0.91 and 0.93 eV off (root mean square). Half of the valence offsets were within 0.38 eV, but 19 missed by over 1 eV, and the worst by 3.9 eV. Sorted afterwards, those with a face that is said to be made neutral by a partly filled plane, or with a warning of a field, did no better than predicting no change, and those with a gap of over 6 eV were about 1.2 eV off. The work and the dipole are unchecked. About a fifth of the library was added after this comparison: most of its magnets, ordered alloys and semimetals, every crystal of over 24 atoms, and those with Pr, Nd or a noble gas.", "properties": {"valence offset": {"bar": "missed, with a mean error in a change of 0.92 eV, against a bar of 0.35 and 1.76 for predicting no change", "least_change_taken_as_resolved": "0.95 eV"}, "conduction offset": {"bar": "missed, with a mean error in a change of 0.70 eV, against a bar of 0.35 and 1.42 for predicting no change", "least_change_taken_as_resolved": "0.95 eV"}}}, "known_limit": "Our DFT code often warns that a k-mesh, which is shifted off Γ, lacks the crystal's symmetry. For 107 bulk crystals with that warning, the HSE06 gaps were within 0.1 eV of VASP's. Its effect on the slabs is untested.", "warnings": ["Nothing tests how far the two crystals would react in time, or whether this interface could be grown. Other faces, endings or oxygen contents can give very different values."], "caution": "Some of these results are doubtful; see the notes after them.", "substrate": {"formula": "SiC", "space_group": "F-43m", "lattice_lengths_A": [4.35, 4.35, 4.35], "face": "(110)", "cells_in_the_ending": 1, "outer_planes_before_relaxing": "SiC, SiC at 1.5 Å", "on_the_relaxed_bare_face": "each element's outermost atom lies at a depth of 0.0 Å for C and 0.2 Å for Si", "hse06_gap_eV": 2.22, "r2scan_rvv10_gap_without_spin_orbit_coupling_eV": 1.68, "spin_orbit_coupling_included": false, "bare_ionisation_energy_eV": 6.72, "bare_electron_affinity_eV": 4.49}, "film": {"formula": "LaGaO3", "space_group": "Pnma", "lattice_lengths_A": [5.491, 7.771, 5.51], "face": "(001)", "cells_in_the_ending": 1, "outer_planes_before_relaxing": "O₂, O at 1.1 Å, La₂Ga₂ at 1.5 Å, O at 1.9 Å (the cut goes through a plane of O₄, and leaves it partly filled, with O₂)", "on_the_relaxed_bare_face": "each element's outermost atom lies at a depth of 0.0 Å for O, 0.9 Å for La and 1.1 Å for Ga", "note": "The lattice lengths are the unstrained crystal's, and the bare levels the strained film's.", "hse06_gap_eV": 5.5, "r2scan_rvv10_gap_without_spin_orbit_coupling_eV": 4.46, "spin_orbit_coupling_included": true, "bare_ionisation_energy_eV": 7.81, "bare_electron_affinity_eV": 2.31}, "fit": "1 cell of LaGaO₃(001) on 3 of SiC(110), with [100] along [1-1-2], in 40.1 Å² and 142 atoms; the film is strained by −3.0% and −3.0% in the plane and +2.4% along its normal", "values": {"valence_offset_eV": -2.35, "conduction_offset_eV": 0.93, "work_of_separation_J_per_m2": 3.58, "shortest_distance_across_A": 1.68, "interface_dipole_eV": -1.26, "alignment": "straddling (type I), with the lower conduction edge in SiC and the higher valence edge in SiC"}, "standard_errors": {"work_of_separation_J_per_m2": 0.01, "valence_offset_eV": 0.03, "conduction_offset_eV": 0.03, "interface_dipole_eV": 0.01}, "definitions": {"valence_offset_eV": "The film's valence edge less the substrate's.", "conduction_offset_eV": "The film's conduction edge less the substrate's.", "work_of_separation_J_per_m2": "The energy to part the interface into two relaxed slabs, with the film still strained.", "shortest_distance_across_A": "The shortest distance between an atom of the substrate and one of the film.", "interface_dipole_eV": "How far joining raises the film's levels against the substrate's, from where a common vacuum level puts them.", "standard_errors": "Rough allowances for tied endings, a field in a slab, charge in r²SCAN's bands or a semimetal's gap on the k-mesh. They aren't statistical, and leave out the method's own error."}, "search": ["the learned potential PET-MAD, with D3's dispersion, relaxed 64 placings of 2 pairs of endings, and has a work of separation of 3.59 J/m² for this one", "SiC ends, before relaxing and in one cell of its face, in SiC, SiC at 1.5 Å", "LaGaO₃ ends, before relaxing and in one cell of its face, in O₂, O at 1.1 Å, La₂Ga₂ at 1.5 Å, O at 1.9 Å (the cut goes through a plane of O₄, and leaves it partly filled, with O₂)"], "other_endings": ["in the same DFT with LaGaO₃ ending in O₂, O at 0.9 Å, La₂Ga₂ at 1.2 Å, O at 1.6 Å (the cut goes through a plane of O₄, and leaves it partly filled, with O₂), which ranks 0.04 J/m² behind: valence offset −2.42 eV, conduction offset +0.86 eV, dipole −1.28 eV and work of separation 3.55 J/m², with a bare ionisation energy of 7.86 eV for LaGaO₃ and O–Si nearest across (its joined cell's furthest atom, of O, moved 2.46 Å; less sure, for states deep in a bare slab's gap, a rearranged joined cell and a rearranged bare slab)", "another pair of endings ties with the first, in this ranking or in the potential's alone, so its values could have come first"], "bonding": "shortest distance across 1.68 Å (O–Si, the film's atom first); contacts within 1.17 times their covalent radii and 0.7 Å of both atoms' shortest: O–Si 7.5 per nm² at 1.68–1.76 Å, Ga–C 5.0 per nm² at 2.08–2.27 Å, La–C 2.5 per nm² at 2.53 Å", "structure": {"cell_A": [[3.076, 4.35, 0.0], [-6.152, 4.35, 0.0], [0.0, 0.0, 50.4]], "symbols": "Si C Si C Si C Si C Si C Si C Si C Si C Si C Si C Si C Si C Si C Si C Si C Si C Si C Si C Si C Si C Si C Si C Si C Si C Si C Si C Si C Si C Si C Si C Si C Si C Si C Si C Si C Si C O O O La Ga Ga La O O O O O O La Ga Ga La O O O O O O La Ga Ga La O O O O O O La Ga Ga La O O O O O O La Ga Ga La O O O O O O La Ga Ga La O O O O O O La Ga Ga La O O O", "substrate_atoms": 72, "positions_from_the_learned_potential_A": [[-1.54, 6.3, 6.82], [-3.08, 5.48, 6.58], [-3.08, 4.35, 8.05], [-4.62, 3.29, 8.08], [-1.54, 6.52, 9.66], [-3.08, 5.43, 9.63], [-3.08, 4.35, 11.17], [-4.62, 3.27, 11.17], [-1.54, 6.53, 12.71], [-3.08, 5.44, 12.71], [-3.08, 4.35, 14.25], [-1.54, 7.61, 14.25], [-1.54, 6.53, 15.78], [-3.08, 5.44, 15.78], [-3.08, 4.35, 17.32], [-1.54, 7.61, 17.32], [-1.54, 6.52, 18.85], [-3.07, 5.44, 18.86], [-3.08, 4.35, 20.39], [-1.54, 7.61, 20.36], [-1.52, 6.51, 21.9], [-3.08, 5.46, 21.93], [-3.1, 4.28, 23.38], [-4.59, 3.25, 23.32], [-4.62, 6.3, 6.82], [-0.0, 1.13, 6.58], [-0.0, 0.0, 8.05], [1.54, 3.29, 8.08], [-4.62, 6.52, 9.66], [-0.0, 1.08, 9.63], [-0.0, 0.0, 11.17], [1.54, 3.27, 11.17], [-4.61, 6.53, 12.71], [0.0, 1.09, 12.71], [-6.15, 4.35, 14.25], [1.54, 3.26, 14.25], [1.54, 2.18, 15.78], [0.0, 1.09, 15.78], [-6.15, 4.35, 17.32], [1.54, 3.26, 17.32], [-4.61, 6.53, 18.86], [-0.0, 1.1, 18.85], [-6.14, 4.36, 20.38], [1.54, 3.27, 20.41], [1.54, 2.19, 21.96], [-0.0, 1.11, 21.92], [-2.98, 8.61, 23.32], [1.55, 3.31, 23.55], [-1.54, 1.95, 6.82], [-0.0, 5.48, 6.58], [-0.0, 4.35, 8.05], [-1.54, 3.29, 8.08], [-1.54, 2.17, 9.66], [-0.0, 5.43, 9.63], [-0.0, 4.35, 11.17], [-1.54, 3.27, 11.17], [-1.54, 2.18, 12.71], [0.0, 5.44, 12.71], [0.0, 4.35, 14.25], [-1.54, 3.26, 14.25], [-1.54, 2.18, 15.78], [0.0, 5.44, 15.78], [0.0, 4.35, 17.32], [-1.54, 3.26, 17.32], [-1.54, 2.18, 18.87], [-0.0, 5.44, 18.85], [-0.0, 4.34, 20.38], [-1.54, 3.26, 20.43], [-1.55, 2.17, 22.0], [0.01, 5.42, 21.9], [-0.07, 4.31, 23.37], [-1.57, 3.27, 23.53], [-2.77, 2.49, 43.82], [-3.66, 7.48, 43.81], [-0.11, 2.89, 43.2], [-1.67, 7.18, 42.73], [-4.66, 6.29, 42.73], [-1.75, 3.7, 42.74], [1.39, 5.0, 42.92], [-3.17, 5.01, 42.63], [-2.16, 2.82, 41.14], [0.42, 0.68, 41.64], [-0.68, 4.95, 41.49], [1.95, 2.79, 41.09], [-1.65, 7.19, 40.29], [-0.11, 2.82, 39.92], [-3.18, 8.28, 39.95], [-0.1, 6.1, 39.94], [-3.14, 5.02, 39.97], [1.43, 5.0, 39.58], [-2.63, 3.02, 38.52], [-5.21, 4.98, 38.69], [-1.05, 5.23, 38.45], [-3.67, 7.12, 38.42], [-0.1, 2.85, 37.53], [-1.61, 7.23, 37.12], [-4.73, 6.09, 37.12], [-1.65, 3.92, 37.12], [1.39, 4.96, 37.13], [-3.21, 4.98, 36.72], [-2.25, 2.61, 35.8], [0.36, 0.72, 35.83], [-0.71, 4.78, 35.63], [1.9, 2.89, 35.6], [-1.67, 7.16, 34.71], [-0.15, 2.78, 34.3], [-3.19, 8.27, 34.3], [-0.11, 6.09, 34.3], [-3.15, 5.05, 34.31], [1.44, 5.02, 33.9], [-2.59, 3.05, 32.98], [-5.21, 4.94, 33.01], [-1.05, 5.23, 32.8], [-3.67, 7.12, 32.78], [-0.1, 2.85, 31.89], [-1.61, 7.23, 31.48], [-4.73, 6.09, 31.48], [-1.65, 3.92, 31.48], [1.39, 4.96, 31.49], [-3.21, 4.98, 31.08], [-2.22, 2.69, 30.04], [0.37, 0.69, 30.24], [-0.67, 4.83, 30.06], [1.94, 2.83, 29.88], [-1.66, 7.14, 29.01], [-0.12, 2.81, 28.65], [-3.15, 8.29, 28.72], [-0.15, 6.07, 28.69], [-3.2, 5.04, 28.63], [1.4, 4.97, 28.4], [-2.57, 2.95, 27.08], [-5.26, 4.96, 27.48], [-1.18, 5.14, 27.27], [-3.68, 7.1, 26.81], [-0.03, 2.9, 26.24], [-1.56, 7.24, 25.85], [1.47, 2.13, 25.25], [-1.49, 3.95, 25.69], [1.56, 5.14, 26.11], [-3.11, 5.06, 24.95], [0.35, 0.7, 24.77], [-0.31, 5.25, 24.74]], "relaxed_positions_A": [[-1.54, 6.3, 6.82], [-3.08, 5.48, 6.58], [-3.08, 4.35, 8.05], [-4.62, 3.29, 8.08], [-1.54, 6.52, 9.66], [-3.08, 5.43, 9.63], [-3.08, 4.35, 11.17], [-4.62, 3.27, 11.17], [-1.54, 6.53, 12.71], [-3.08, 5.44, 12.71], [-3.08, 4.35, 14.25], [-1.54, 7.61, 14.25], [-1.54, 6.53, 15.78], [-3.08, 5.44, 15.78], [-3.08, 4.35, 17.32], [-1.54, 7.61, 17.32], [-1.54, 6.52, 18.85], [-3.07, 5.43, 18.87], [-3.08, 4.34, 20.4], [-1.54, 7.6, 20.37], [-1.52, 6.51, 21.91], [-3.08, 5.46, 21.94], [-3.1, 4.29, 23.39], [-4.59, 3.25, 23.34], [-4.62, 6.3, 6.82], [-0.0, 1.13, 6.58], [-0.0, 0.0, 8.05], [1.54, 3.29, 8.08], [-4.62, 6.52, 9.66], [-0.0, 1.08, 9.63], [-0.0, 0.0, 11.17], [1.54, 3.27, 11.17], [-4.61, 6.53, 12.71], [0.0, 1.09, 12.71], [-6.15, 4.35, 14.25], [1.54, 3.26, 14.25], [1.54, 2.18, 15.78], [0.0, 1.09, 15.78], [-6.15, 4.35, 17.32], [1.54, 3.26, 17.32], [-4.61, 6.52, 18.86], [-0.0, 1.09, 18.86], [-6.14, 4.35, 20.39], [1.55, 3.26, 20.42], [1.54, 2.19, 21.97], [-0.0, 1.11, 21.93], [-2.99, 8.61, 23.33], [1.55, 3.32, 23.57], [-1.54, 1.95, 6.82], [-0.0, 5.48, 6.58], [-0.0, 4.35, 8.05], [-1.54, 3.29, 8.08], [-1.54, 2.17, 9.66], [-0.0, 5.43, 9.63], [-0.0, 4.35, 11.17], [-1.54, 3.27, 11.17], [-1.54, 2.18, 12.71], [0.0, 5.44, 12.71], [0.0, 4.35, 14.25], [-1.54, 3.26, 14.25], [-1.54, 2.18, 15.78], [0.0, 5.44, 15.78], [0.0, 4.35, 17.32], [-1.54, 3.26, 17.32], [-1.54, 2.17, 18.87], [-0.0, 5.43, 18.86], [0.0, 4.33, 20.38], [-1.54, 3.25, 20.43], [-1.55, 2.16, 22.01], [0.01, 5.42, 21.91], [-0.07, 4.32, 23.38], [-1.57, 3.26, 23.54], [-2.77, 2.48, 43.82], [-3.66, 7.47, 43.81], [-0.12, 2.88, 43.2], [-1.67, 7.17, 42.73], [-4.66, 6.28, 42.73], [-1.75, 3.69, 42.74], [1.39, 4.98, 42.91], [-3.17, 4.99, 42.63], [-2.16, 2.8, 41.13], [0.42, 0.67, 41.63], [-0.68, 4.94, 41.49], [1.95, 2.78, 41.09], [-1.65, 7.18, 40.29], [-0.11, 2.81, 39.92], [-3.18, 8.27, 39.95], [-0.1, 6.09, 39.94], [-3.14, 5.01, 39.97], [1.43, 4.99, 39.57], [-2.63, 3.01, 38.52], [-5.21, 4.96, 38.69], [-1.05, 5.21, 38.44], [-3.67, 7.11, 38.42], [-0.1, 2.84, 37.53], [-1.62, 7.22, 37.12], [-4.73, 6.08, 37.12], [-1.65, 3.91, 37.12], [1.39, 4.95, 37.13], [-3.21, 4.97, 36.72], [-2.25, 2.6, 35.8], [0.36, 0.71, 35.83], [-0.71, 4.77, 35.62], [1.9, 2.88, 35.59], [-1.67, 7.15, 34.71], [-0.15, 2.77, 34.3], [-3.19, 8.26, 34.3], [-0.11, 6.08, 34.3], [-3.15, 5.04, 34.3], [1.44, 5.01, 33.9], [-2.59, 3.04, 32.98], [-5.21, 4.93, 33.01], [-1.05, 5.21, 32.8], [-3.67, 7.11, 32.77], [-0.1, 2.84, 31.89], [-1.62, 7.22, 31.48], [-4.73, 6.08, 31.48], [-1.65, 3.91, 31.48], [1.39, 4.95, 31.48], [-3.21, 4.97, 31.08], [-2.22, 2.67, 30.06], [0.36, 0.67, 30.26], [-0.67, 4.82, 30.08], [1.94, 2.82, 29.9], [-1.66, 7.14, 29.04], [-0.12, 2.8, 28.65], [-3.15, 8.27, 28.7], [-0.15, 6.06, 28.68], [-3.2, 5.03, 28.63], [1.4, 4.97, 28.41], [-2.58, 2.94, 27.11], [-5.25, 4.98, 27.5], [-1.18, 5.13, 27.29], [-3.66, 7.11, 26.87], [-0.02, 2.9, 26.26], [-1.56, 7.23, 25.85], [1.47, 2.12, 25.27], [-1.49, 3.95, 25.7], [1.56, 5.13, 26.1], [-3.11, 5.05, 24.98], [0.35, 0.69, 24.79], [-0.32, 5.26, 24.76]], "largest_force_eV_per_A": 0.13}, "notes_on_the_results": {"warnings": ["Alone, the slab of SiC has states deep in its gap, as a face that isn't fully reconstructed does. Its bare levels, the dipole and the work may therefore be far from a real surface's, and so may the line-up where the crystals hardly bond.", "LaGaO₃'s bare levels, and so the dipole, are those of its partly filled plane, and may be far from a real surface's. So may the line-up, where the crystals hardly bond."]}, "run_times": ["structure search with the learned potential PET-MAD and D3 (142 atoms): 582 s on 16 vCPUs (AMD EPYC).", "r²SCAN+rVV10 potentials and edges of a bulk crystal in our DFT code, 2 runs (2 to 20 atoms): 6 s each on 16 vCPUs (AMD EPYC, Intel Xeon).", "HSE06 band edges of a bulk crystal in our DFT code (2 atoms): 8 s on 16 vCPUs (Intel Xeon).", "HSE06 band edges of a bulk crystal in our DFT code (20 atoms): 12 s on 60 vCPUs (AMD EPYC).", "r²SCAN+rVV10 relaxation of a slab in our DFT code, 5 runs (70 to 142 atoms): 46 to 780 s each on 16 vCPUs (Intel Xeon).", "r²SCAN+rVV10 single point of a slab in our DFT code, 5 runs (70 to 142 atoms): 28 to 162 s each on 16 vCPUs (AMD EPYC, Intel Xeon)."]}